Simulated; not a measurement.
{"series": "Pairs of Ti on a site of Ga with a defect on a site of O in β-Ga2O3, at the charge +1", "what_changes": "the partner", "about": "These values are gathered from the members' own records, and the series may have further members that aren't given here. A pair of members is compared in the methods that have both. The methods disagree on it if two put it in opposite orders, each by more than any stated margin, and it's otherwise too close to tell if one is within that margin. Signs are counted likewise. A percentage is null where the mean size is within the margin. Agreement between methods doesn't show that they're right.", "quantities": [{"quantity": "the relaxation volume with the Fermi level tied to the conduction band's edge, in Å³", "methods_and_checks": ["Plane-wave PAW DFT, from supercells' stresses, with each method on its own lattice. Against measurements, and as a share of their mean size, HSE06 missed the volumes of 12 dopants in Si, Ge, GaAs and diamond by 20% on average, the pressure shifts of 16 levels in Si, Ge, GaAs and InP by 19%, and the traceless dipoles of 6 defects in Si and diamond by 26%, with every clear sign right. Most of those levels' shifts are largely the band's own. No other host was checked, and so no oxide or nitride."], "members": [{"member": "C on a site of O", "HSE06": 13.0, "DD-r²SCAN": 13.2, "r²SCAN": 13.1}, {"member": "N on a site of O", "note": "In the search this pair lay above its separated parts at every Fermi level, so it isn't bound, and would last only while they can't move.", "HSE06": 10.8, "DD-r²SCAN": 10.9, "r²SCAN": 10.7}], "agreement": {"margin": 0.7, "all methods": {"on_each_member's_sign": {"agree": 2, "disagree": 0}, "on_each_pair's_order": {"agree": 1, "disagree": 0}}, "DD-r²SCAN against HSE06": {"on_each_member's_sign": {"agree": 2, "disagree": 0}, "on_each_pair's_order": {"agree": 1, "disagree": 0}, "mean_difference": 0.15, "mean_absolute_difference_as_percent_of_the_mean_size": 1.3, "mean_absolute_difference_in_changes_between_members_as_percent_of_their_mean_size": 4.5}, "r²SCAN against HSE06": {"on_each_member's_sign": {"agree": 2, "disagree": 0}, "on_each_pair's_order": {"agree": 1, "disagree": 0}, "mean_difference": 0.0, "mean_absolute_difference_as_percent_of_the_mean_size": 0.8, "mean_absolute_difference_in_changes_between_members_as_percent_of_their_mean_size": 9.1}}}]}